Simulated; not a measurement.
{"property": "nucleation of a metal on a surface: a small cluster, flat against heaped", "metal": "Mg", "atoms": 3, "substrate": "Si(111), with one H on each top Si atom", "series": ["Mg clusters on Si(111), with one H on each top Si atom, by the number of atoms", "Clusters of 3 atoms on Si(111), with one H on each top Si atom, by the metal", "Clusters of 3 Mg atoms, by the substrate"], "slab": "The slab was cut from the bulk crystal, with 3 bilayers and an H-capped back. The lowest bilayer and its H are held. Its cell has 72 atoms.", "method": "Plane-wave PAW DFT, with a dipole correction, a 2×2 k-mesh and 0.03 eV of Gaussian smearing, from which the energies are extrapolated to none. r²SCAN+rVV10 (cutoff 510 eV) chose the structures. PBEsol (510 eV) and rev-vdW-DF2 (510 eV) relaxed those again wherever they give a value, with no wider search. All are on r²SCAN+rVV10's lattice. In the DFT code each final energy had a search for lower electronic states with collinear spins, which doesn't try every magnetic order. There is no spin–orbit, zero-point or thermal term, and no vibrations were calculated. The free atom is in each method's lowest state, which needn't be the real atom's.", "search": "The learned potentials PET-MAD-S v1.6.0 and PET-OMat-S v1.0.0 (with D3) and a third one relaxed 390 random, grown and altered starts, and any that split or came within 4.3 Å of its periodic image was dropped. r²SCAN+rVV10 at 450 eV on a 1×1 k-mesh shifted off Γ began to relax 16 of their low structures, and went on with 8, of which 3 had the full settings. A potential also chose some of the relaxations' steps, but every structure here ends on DFT's own forces (at most 0.06 eV/Å, or 0.08 in the other relaxed methods).", "definitions": "A cluster is heaped if an atom sits on top of others, or stands over 1.2 Å above one and clearly further from the slab, so an upright one counts. Any other is called flat, and can be tilted, puckered or even three-dimensional. Either may be a saddle. One under which a bond of the slab has parted counts apart, as reacted. Reactions, alloying and defects weren't searched for. But for their difference, the energies are of the lower of flat and heaped, and a positive binding is a gain.", "known_errors": "This method missed our own marks against measurements. In r²SCAN+rVV10, dimers' binding on metals had a median error of 47% (0.09 eV; always guessing the measured median gives 34%), too strong in 6 of 14, with the right sign in 10 of 11 changes over 0.1 eV. Lone atoms' binding, nearly all on metals, had a median error of 26% (0.53 eV; always guessing the measured median gives 15%), too strong in 21 of 26, with the right sign in 48 of 62 changes over 0.1 eV. Whether the flat cluster of six is the lower gave the observed wetting in 50 of 59 pairs, and wrongly said 'wets' in 9 and 'does not wet' in 0, while guessing that metals alone are wetted gets 50. No nitride, silica or passivated face was among these. A search of twice the effort from another seed, on 25 random pairs of this sort, ended over 0.1 eV lower for 8 of 129 structures and as much higher for 1 (by at most 1.2 eV, or 11% of that one's binding against free atoms). It found 6 forms that the first hadn't, and missed 3. With a denser mesh (and a metal one layer thicker) or a wider sheet, the binding per atom of 12 clusters of four against free atoms moved by at most 0.09 eV (2%). Heaped less flat moved by at most 0.11 eV (10% of its mean size), but for one case whose new search missed the lowest heap, by 2.0 eV.", "doubts": ["Some of these results are doubtful; see the notes after them."], "energies_eV": {"heaped less flat, for the whole cluster (positive if flat is lower)": {"r²SCAN+rVV10": 0.31, "rev-vdW-DF2": 0.28}, "binding per atom, against lone adatoms": {"r²SCAN+rVV10": 0.28, "PBEsol": 0.33, "rev-vdW-DF2": 0.16}, "binding of the last atom, against a lone adatom": {"r²SCAN+rVV10": 0.64, "PBEsol": 0.69, "rev-vdW-DF2": 0.38}, "energy per atom over the bulk metal": {"r²SCAN+rVV10": 1.43, "PBEsol": 1.26, "rev-vdW-DF2": 1.07}, "binding per atom, against free atoms": {"r²SCAN+rVV10": 0.39, "PBEsol": 0.46, "rev-vdW-DF2": 0.31}}, "agreement_on_the_sign": {"heaped less flat, for the whole cluster (positive if flat is lower)": "all 2 methods agree", "binding per atom, against lone adatoms": "all 3 methods agree"}, "changes_of_form": ["In PBEsol the heaped cluster reacted with the surface.", "Of the heaped structures that r²SCAN+rVV10 followed, 6 became flat. So the one that is given may be barely stable, or a saddle."], "structures_in_r²SCAN+rVV10": {"surface_cell_ang": [[11.53, 0.0], [-5.77, 9.99]], "flat": {"shape": "planar", "raised_atoms": 0, "distances_between_neighbours_ang": [3.09, 3.09, 3.09], "each_atom's_nearest_in_the_slab_ang": ["H 2.54", "H 2.61", "H 2.55"], "heights_over_the_clean_slab's_highest_atom_but_H_ang": [3.39, 3.34, 3.39], "largest_move_of_a_slab_atom_but_H_ang": 0.03, "bader_charge_e": 0.48, "atoms'_Hirshfeld_moments_muB": [0.0, 0.0, 0.0], "moment_of_the_cell_muB": 0.0, "highest_filled_and_lowest_empty_level_on_the_mesh_from_the_vacuum_eV": [-4.28, -3.61], "binding_within_the_cluster_lifted_off_and_frozen_eV": 0.6, "binding_of_that_frozen_cluster_to_the_slab_eV": 0.57, "distance_to_its_periodic_image_ang": 8.4, "atoms_from_its_middle_ang": ["Mg 0.03 -1.78 0.02", "Mg -1.56 0.86 -0.03", "Mg 1.53 0.92 0.01"], "nearest_slab_atoms_ang": ["H 0.08 -0.06 -1.84", "H -3.85 -0.02 -1.87", "H 1.98 3.33 -1.87", "H -1.92 3.34 -1.87", "H -1.90 -3.38 -1.87", "H 1.97 -3.38 -1.87", "H 3.91 -0.02 -1.87"]}, "heaped": {"shape": "planar", "raised_atoms": 1, "distances_between_neighbours_ang": [3.19, 3.26, 3.26], "each_atom's_nearest_in_the_slab_ang": ["H 2.98, H 3.40", "H 3.05, H 3.25, H 3.43", "H 5.58"], "heights_over_the_clean_slab's_highest_atom_but_H_ang": [3.98, 3.83, 6.75], "largest_move_of_a_slab_atom_but_H_ang": 0.02, "bader_charge_e": 0.18, "atoms'_Hirshfeld_moments_muB": [0.0, 0.0, 0.0], "moment_of_the_cell_muB": 0.0, "highest_filled_and_lowest_empty_level_on_the_mesh_from_the_vacuum_eV": [-4.31, -3.68], "binding_within_the_cluster_lifted_off_and_frozen_eV": 0.62, "binding_of_that_frozen_cluster_to_the_slab_eV": 0.25, "distance_to_its_periodic_image_ang": 8.6, "atoms_from_its_middle_ang": ["Mg -0.32 -1.61 -0.87", "Mg 0.27 1.53 -1.02", "Mg 0.05 0.08 1.89"], "nearest_slab_atoms_ang": ["H 0.11 -3.19 -3.36", "H 0.11 3.49 -3.36", "H 2.06 0.14 -3.35", "H -1.84 0.15 -3.36"]}}, "lone_adatom": {"binding_against_the_free_atom_eV": {"r²SCAN+rVV10": 0.11, "PBEsol": 0.12, "rev-vdW-DF2": 0.14}, "in_r²SCAN+rVV10": {"each_atom's_nearest_in_the_slab_ang": ["H 3.33"], "heights_over_the_clean_slab's_highest_atom_but_H_ang": [3.97], "largest_move_of_a_slab_atom_but_H_ang": 0.01, "bader_charge_e": 0.07, "atoms'_Hirshfeld_moments_muB": [0.0], "moment_of_the_cell_muB": 0.0, "highest_filled_and_lowest_empty_level_on_the_mesh_from_the_vacuum_eV": [-4.75, -3.68]}}, "free_atom's_unpaired_electrons": {"r²SCAN+rVV10": 0.0, "PBEsol": 0.0, "rev-vdW-DF2": 0.0, "HSE06+D3(BJ)": 0.0}, "bulk_metal_cohesive_energy_eV": {"r²SCAN+rVV10": 1.82, "PBEsol": 1.72, "rev-vdW-DF2": 1.37}, "clean_slab_in_r²SCAN+rVV10": {"band_edges_from_the_vacuum_on_a_3x3_mesh_through_Gamma_eV": [-4.92, -3.63]}, "other_runs": "Those of the lone adatom, the clean slab and the other references are in this pair's record of two atoms, and each smaller cluster's in its own.", "notes_on_the_results": {"doubts": ["The lone adatom is only metastable. A separate search found one that stretches or opens a bond of the surface, and is more strongly bound by 0.49 eV in r²SCAN+rVV10 (82% of its binding), 0.33 eV in PBEsol (73% of its binding) and 0.26 eV in rev-vdW-DF2 (65% of its binding)."]}, "run_times": ["relaxations with a learned potential, and not DFT, 3 runs (75 atoms): 1 to 6 s each on one shared H100.", "search for a cluster's structures on the learned potential PET-MAD-S v1.6.0 (75 atoms): 262 s on 8 vCPUs (Intel Xeon).", "search for a cluster's structures on the learned potential PET-OMat-S v1.0.0 (75 atoms): 216 s on 8 vCPUs (Intel Xeon).", "r²SCAN+rVV10 points of a first look at a cluster, in the DFT code, 4 runs (75 atoms): 53 to 176 s each on 8 vCPUs (AMD EPYC, Intel Xeon).", "r²SCAN+rVV10 points of a first look at a cluster (first steps chosen on PET-MAD-S v1.6.0, corrected to them), in the DFT code, 6 runs (75 atoms): 68 to 157 s each on 8 vCPUs (AMD EPYC, AMD EPYC 9755, Intel Xeon).", "r²SCAN+rVV10 points of a first look at a cluster (first steps chosen on PET-OMat-S v1.0.0, corrected to them), in the DFT code, 6 runs (75 atoms): 68 to 157 s each on 8 vCPUs (AMD EPYC, AMD EPYC 9755, Intel Xeon).", "r²SCAN+rVV10 points that relax a cluster (first steps chosen on PET-MAD-S v1.6.0, corrected to them), in the DFT code, 3 runs (75 atoms): 51 to 100 s each on 8 vCPUs (AMD EPYC, AMD EPYC 9755).", "r²SCAN+rVV10 points that relax a cluster, in the DFT code (75 atoms): 18 s on 8 vCPUs (AMD EPYC).", "r²SCAN+rVV10 points that relax a cluster (first steps chosen on PET-OMat-S v1.0.0, corrected to them), in the DFT code, 3 runs (75 atoms): 151 to 224 s each on 8 vCPUs (AMD EPYC, AMD EPYC 9755).", "r²SCAN+rVV10 points that relax a cluster, with the search for lower states (first steps chosen on PET-OMat-S v1.0.0, corrected to them), in the DFT code (75 atoms): 173 s on 16 vCPUs (Intel Xeon 6975P-C).", "r²SCAN+rVV10 points that relax a cluster, with the search for lower states (first steps chosen on PET-MAD-S v1.6.0, corrected to them), in the DFT code (75 atoms): 331 s on 16 vCPUs (Intel Xeon).", "r²SCAN+rVV10 points that relax a cluster, with the search for lower states, in the DFT code (75 atoms): 132 s on 16 vCPUs (AMD EPYC).", "PBEsol points that relax a cluster, with the search for lower states (first steps chosen on PET-OMat-S v1.0.0, corrected to them), in the DFT code (75 atoms): 162 s on 16 vCPUs (Intel Xeon).", "rev-vdW-DF2 points that relax a cluster, with the search for lower states (first steps chosen on PET-OMat-S v1.0.0, corrected to them), in the DFT code (75 atoms): 94 s on 16 vCPUs (AMD EPYC).", "r²SCAN+rVV10 single points of a cluster lifted off its slab, with the search for lower states, in the DFT code, 2 runs (3 atoms): 54 to 193 s each on 8 vCPUs (AMD EPYC, Intel Xeon).", "PBEsol points that relax a cluster, with the search for lower states, in the DFT code, 3 runs (75 atoms): 119 to 198 s each on 16 vCPUs (AMD EPYC, Intel Xeon 6975P-C).", "rev-vdW-DF2 points that relax a cluster, with the search for lower states, in the DFT code (75 atoms): 172 s on 16 vCPUs (AMD EPYC)."]}